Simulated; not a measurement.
{"material": "P4/nmm NaMgAs(001) on P-3m1 HfS₂(0001)", "family": "junctions of semiconductors and insulators", "design": {"substrate": "HfS2", "film": "NaMgAs", "fit": 1}, "method": "One abrupt interface between two stoichiometric slabs in vacuum, at 0 K, with the film strained to the substrate. Indices are on the axes of each space group's standard setting. Each crystal was relaxed beforehand in r²SCAN+rVV10 in VASP. The learned potential PET-MAD ranked its faces and endings, and with D3 chose the arrangement, and but for magnetic metals and some other magnets set the film's thinning and inner displacements and each slab's far face, which DFT holds as they are. r²SCAN+rVV10 in our DFT code (PAW, 480 eV, dipole correction) relaxed up to 6 Å on each side of the interface, and the same atoms of each slab alone, for up to three pairs of endings. The values are those of the pair with the highest work of separation less the cost of its two cuts, which is the potential's less what the bare slabs gain in DFT. Band edges are those of the unstrained bulk crystals in HSE06, plus any spin–orbit shift from r²SCAN in VASP, lined up by the atoms' potentials in each slab's middle, and followed to the interface along any field there.", "check_against_measurements": {"summary": "The valence offsets were compared with published measurements on 103 pairs, whatever face was measured, and the conduction offsets on 40, many of them derived from measured gaps. They were 0.91 and 0.93 eV off (root mean square). Half of the valence offsets were within 0.38 eV, but 19 missed by over 1 eV, and the worst by 3.9 eV. Sorted afterwards, those with a face that is said to be made neutral by a partly filled plane, or with a warning of a field, did no better than predicting no change, and those with a gap of over 6 eV were about 1.2 eV off. The work and the dipole are unchecked. About a fifth of the library was added after this comparison: most of its magnets, ordered alloys and semimetals, every crystal of over 24 atoms, and those with Pr, Nd or a noble gas.", "properties": {"valence offset": {"bar": "missed, with a mean error in a change of 0.92 eV, against a bar of 0.35 and 1.76 for predicting no change", "least_change_taken_as_resolved": "0.95 eV"}, "conduction offset": {"bar": "missed, with a mean error in a change of 0.70 eV, against a bar of 0.35 and 1.42 for predicting no change", "least_change_taken_as_resolved": "0.95 eV"}}}, "warnings": ["Nothing tests how far the two crystals would react in time, or whether this interface could be grown. Other faces, endings or oxygen contents can give very different values."], "caution": "Some of these results are doubtful; see the notes after them.", "substrate": {"formula": "HfS2", "space_group": "P-3m1", "lattice_lengths_A": [3.63, 3.63, 5.885], "face": "(0001)", "cells_in_the_ending": 1, "outer_planes_before_relaxing": "S, Hf at 1.4 Å, S at 2.9 Å", "on_the_relaxed_bare_face": "each element's outermost atom lies at a depth of 0.0 Å for S and 1.4 Å for Hf", "hse06_gap_eV": 1.85, "r2scan_rvv10_gap_without_spin_orbit_coupling_eV": 1.33, "spin_orbit_coupling_included": true, "bare_ionisation_energy_eV": 6.81, "bare_electron_affinity_eV": 4.96}, "film": {"formula": "NaMgAs", "space_group": "P4/nmm", "lattice_lengths_A": [4.365, 4.365, 7.084], "face": "(001)", "cells_in_the_ending": 1, "outer_planes_before_relaxing": "Na, As at 1.0 Å, Mg₂ at 2.6 Å", "on_the_relaxed_bare_face": "each element's outermost atom lies at a depth of 0.0 Å for Na, 0.9 Å for As and 2.5 Å for Mg", "note": "The lattice lengths are the unstrained crystal's, and the bare levels the strained film's.", "hse06_gap_eV": 1.76, "r2scan_rvv10_gap_without_spin_orbit_coupling_eV": 1.73, "spin_orbit_coupling_included": true, "bare_ionisation_energy_eV": 3.17, "bare_electron_affinity_eV": 1.41}, "fit": "3 cells of NaMgAs(001) on 5 of HfS₂(0001), with [110] along [1-100], in 57.1 Å² and 114 atoms; the film is strained by +1.8% and −2.0% in the plane and +0.2% along its normal", "values": {"valence_offset_eV": 1.44, "conduction_offset_eV": 1.35, "work_of_separation_J_per_m2": 0.48, "shortest_distance_across_A": 2.9, "interface_dipole_eV": -2.2, "alignment": "staggered (type II), with the lower conduction edge in HfS₂ and the higher valence edge in NaMgAs"}, "standard_errors": {}, "definitions": {"valence_offset_eV": "The film's valence edge less the substrate's.", "conduction_offset_eV": "The film's conduction edge less the substrate's.", "work_of_separation_J_per_m2": "The energy to part the interface into two relaxed slabs, with the film still strained.", "shortest_distance_across_A": "The shortest distance between an atom of the substrate and one of the film.", "interface_dipole_eV": "How far joining raises the film's levels against the substrate's, from where a common vacuum level puts them."}, "search": ["the learned potential PET-MAD, with D3's dispersion, relaxed 32 placings, and has a work of separation of 0.72 J/m² for this one", "HfS₂ ends, before relaxing and in one cell of its face, in S, Hf at 1.4 Å, S at 2.9 Å", "NaMgAs ends, before relaxing and in one cell of its face, in Na, As at 1.0 Å, Mg₂ at 2.6 Å"], "other_endings": [], "bonding": "shortest distance across 2.90 Å (Na–S, the film's atom first); contacts within 1.17 times their covalent radii and 0.7 Å of both atoms' shortest: Na–S 8.8 per nm² at 2.90–3.03 Å", "structure": {"cell_A": [[0.0, 6.287, 0.0], [-9.075, -3.144, 0.0], [0.0, 0.0, 56.0]], "symbols": "S Hf S S Hf S S Hf S S Hf S S Hf S S Hf S S Hf S S Hf S S Hf S S Hf S S Hf S S Hf S S Hf S S Hf S S Hf S S Hf S S Hf S S Hf S S Hf S S Hf S Na As Mg Mg As Na Na As Mg Mg As Na Na As Mg Mg As Na Na As Mg Mg As Na Na As Mg Mg As Na Na As Mg Mg As Na Na As Mg Mg As Na Na As Mg Mg As Na Na As Mg Mg As Na", "substrate_atoms": 60, "positions_from_the_learned_potential_A": [[-5.45, 1.04, 6.96], [-7.27, -0.01, 8.39], [-7.26, 2.09, 9.83], [-5.44, 1.05, 12.84], [-7.26, 0.0, 14.28], [-7.26, 2.1, 15.71], [-5.44, 1.05, 18.72], [-7.26, 0.0, 20.16], [-7.26, 2.1, 21.6], [-5.44, 1.08, 24.56], [-7.25, 0.03, 25.97], [-7.25, 2.13, 27.44], [-1.82, 1.04, 6.96], [-3.64, -0.01, 8.39], [-3.63, 2.09, 9.83], [-1.81, 1.05, 12.84], [-3.63, 0.0, 14.28], [-3.63, 2.1, 15.71], [-1.81, 1.05, 18.72], [-3.63, 0.0, 20.16], [-3.63, 2.1, 21.6], [-1.8, 1.09, 24.56], [-3.62, 0.04, 25.97], [-3.61, 2.13, 27.45], [-3.63, 4.18, 6.96], [-5.45, 3.13, 8.39], [-5.45, -1.06, 9.83], [-3.63, 4.19, 12.84], [-5.44, 3.14, 14.28], [-5.44, -1.05, 15.71], [-3.63, 4.19, 18.72], [-5.44, 3.14, 20.16], [-5.44, -1.05, 21.6], [-3.62, 4.23, 24.56], [-5.43, 3.17, 25.97], [-5.44, -1.01, 27.45], [-7.26, -2.1, 6.96], [-0.01, 6.27, 8.39], [-0.0, 2.09, 9.83], [-7.26, -2.1, 12.84], [0.0, 0.0, 14.28], [-0.0, 2.1, 15.71], [-7.26, -2.1, 18.72], [0.0, 0.0, 20.16], [-0.0, 2.1, 21.6], [-7.25, -2.07, 24.56], [-9.07, -3.11, 25.98], [-9.06, -1.01, 27.45], [-0.0, 4.18, 6.96], [-1.82, 3.13, 8.39], [-1.82, 5.23, 9.83], [-0.0, 4.19, 12.84], [-1.81, 3.14, 14.28], [-1.81, 5.24, 15.71], [-0.0, 4.19, 18.72], [-1.81, 3.14, 20.16], [-1.81, 5.24, 21.6], [-9.07, 1.08, 24.56], [-1.81, 3.19, 25.97], [-1.81, 5.28, 27.45], [-1.34, 3.77, 49.04], [-4.37, 3.77, 48.12], [-2.86, 2.2, 46.56], [-2.86, -0.95, 46.56], [-1.34, 3.77, 45.03], [-4.36, 3.76, 44.02], [-1.34, 3.76, 42.11], [-4.36, 3.76, 41.06], [-2.85, 2.19, 39.52], [-2.85, -0.95, 39.52], [-1.34, 3.76, 37.97], [-4.36, 3.76, 36.92], [-1.34, 3.76, 35.01], [-4.37, 3.76, 34.06], [-2.86, 2.19, 32.5], [-2.85, -0.95, 32.49], [-1.34, 3.75, 31.01], [-4.36, 3.79, 29.79], [-7.39, -2.52, 49.04], [-1.34, 0.62, 48.12], [-8.91, 2.2, 46.56], [-8.91, -0.95, 46.56], [-7.39, -2.52, 45.03], [-1.34, 0.62, 44.02], [-7.39, -2.52, 42.11], [-1.34, 0.62, 41.06], [-8.9, 2.19, 39.52], [-8.9, -0.95, 39.52], [-7.39, -2.52, 37.97], [-1.34, 0.62, 36.92], [-7.39, -2.52, 35.01], [-1.34, 0.61, 34.06], [-8.9, 2.19, 32.48], [-8.91, -0.95, 32.51], [-7.39, -2.51, 31.0], [-1.36, 0.71, 29.77], [-4.37, 0.63, 49.04], [-7.39, 0.62, 48.12], [-5.88, -0.95, 46.56], [-5.88, 2.2, 46.56], [-4.37, 0.62, 45.03], [-7.39, 0.62, 44.02], [-4.36, 0.62, 42.11], [-7.39, 0.62, 41.06], [-5.87, -0.95, 39.52], [-5.87, 2.19, 39.52], [-4.36, 0.62, 37.97], [-7.39, 0.62, 36.92], [-4.36, 0.62, 35.01], [-7.39, 0.63, 34.06], [-5.88, -0.95, 32.51], [-5.88, 2.2, 32.49], [-4.37, 0.62, 31.0], [-7.38, 0.44, 29.77]], "relaxed_positions_A": [[-5.45, 1.04, 6.96], [-7.27, -0.01, 8.39], [-7.26, 2.09, 9.83], [-5.44, 1.05, 12.84], [-7.26, 0.0, 14.28], [-7.26, 2.1, 15.71], [-5.44, 1.05, 18.72], [-7.26, 0.0, 20.16], [-7.26, 2.1, 21.6], [-5.43, 1.07, 24.55], [-7.25, 0.04, 25.96], [-7.25, 2.13, 27.44], [-1.82, 1.04, 6.96], [-3.64, -0.01, 8.39], [-3.63, 2.09, 9.83], [-1.81, 1.05, 12.84], [-3.63, 0.0, 14.28], [-3.63, 2.1, 15.71], [-1.81, 1.05, 18.72], [-3.63, 0.0, 20.16], [-3.63, 2.1, 21.6], [-1.81, 1.08, 24.56], [-3.62, 0.03, 25.99], [-3.62, 2.13, 27.46], [-3.63, 4.18, 6.96], [-5.45, 3.13, 8.39], [-5.45, -1.06, 9.83], [-3.63, 4.19, 12.84], [-5.44, 3.14, 14.28], [-5.44, -1.05, 15.71], [-3.63, 4.19, 18.72], [-5.44, 3.14, 20.16], [-5.44, -1.05, 21.6], [-3.62, 4.22, 24.56], [-5.44, 3.18, 25.97], [-5.45, -1.01, 27.45], [-7.26, -2.1, 6.96], [-0.01, 6.27, 8.39], [-0.0, 2.09, 9.83], [-7.26, -2.1, 12.84], [0.0, 0.0, 14.28], [0.0, 2.1, 15.71], [-7.26, -2.1, 18.72], [0.0, 0.0, 20.16], [0.0, 2.1, 21.6], [-7.26, -2.08, 24.55], [-9.07, -3.11, 25.98], [-9.05, -1.01, 27.46], [-0.0, 4.18, 6.96], [-1.82, 3.13, 8.39], [-1.82, 5.23, 9.83], [0.0, 4.19, 12.84], [-1.81, 3.14, 14.28], [-1.81, 5.24, 15.71], [0.0, 4.19, 18.72], [-1.81, 3.14, 20.16], [-1.81, 5.24, 21.6], [-9.08, 1.07, 24.55], [-1.81, 3.18, 25.99], [-1.81, 5.27, 27.46], [-1.35, 3.77, 49.19], [-4.37, 3.76, 48.26], [-2.86, 2.19, 46.71], [-2.86, -0.95, 46.71], [-1.35, 3.76, 45.18], [-4.37, 3.76, 44.17], [-1.34, 3.76, 42.25], [-4.37, 3.76, 41.21], [-2.85, 2.19, 39.66], [-2.85, -0.96, 39.66], [-1.34, 3.76, 38.11], [-4.37, 3.76, 37.07], [-1.34, 3.76, 35.15], [-4.37, 3.76, 34.13], [-2.86, 2.18, 32.55], [-2.85, -0.96, 32.56], [-1.34, 3.75, 31.02], [-4.35, 3.8, 29.79], [-7.4, -2.52, 49.19], [-1.35, 0.62, 48.26], [-8.91, 2.19, 46.71], [-8.91, -0.95, 46.71], [-7.4, -2.52, 45.18], [-1.34, 0.62, 44.17], [-7.39, -2.53, 42.25], [-1.34, 0.62, 41.21], [-8.9, 2.19, 39.66], [-8.9, -0.96, 39.66], [-7.39, -2.53, 38.11], [-1.34, 0.62, 37.07], [-7.39, -2.53, 35.15], [-1.34, 0.61, 34.12], [-8.9, 2.19, 32.52], [-8.91, -0.95, 32.58], [-7.39, -2.51, 31.03], [-1.37, 0.75, 29.76], [-4.37, 0.62, 49.19], [-7.4, 0.62, 48.26], [-5.89, -0.95, 46.71], [-5.89, 2.19, 46.71], [-4.37, 0.62, 45.18], [-7.39, 0.62, 44.17], [-4.37, 0.62, 42.25], [-7.39, 0.62, 41.21], [-5.88, -0.96, 39.66], [-5.88, 2.19, 39.66], [-4.37, 0.62, 38.11], [-7.39, 0.62, 37.07], [-4.37, 0.62, 35.15], [-7.39, 0.63, 34.13], [-5.88, -0.95, 32.56], [-5.88, 2.19, 32.54], [-4.37, 0.61, 31.03], [-7.39, 0.4, 29.77]], "largest_force_eV_per_A": 0.016}, "notes_on_the_results": {"warnings": ["The joined cell has next to no gap in r²SCAN, so the offsets depend on how the states there are filled."]}, "run_times": ["structure search with the learned potential PET-MAD and D3 (114 atoms): 103 s on 16 vCPUs (Intel Xeon).", "r²SCAN+rVV10 potentials and edges of a bulk crystal in our DFT code, 2 runs (3 to 6 atoms): 4 to 5 s each on 16 vCPUs (AMD EPYC).", "HSE06 band edges of a bulk crystal in our DFT code, 2 runs (3 to 6 atoms): 8 to 12 s each on 16 vCPUs (AMD EPYC).", "r²SCAN+rVV10 relaxation of a slab in our DFT code, 3 runs (54 to 114 atoms): 33 to 668 s each on 16 vCPUs (AMD EPYC, Intel Xeon).", "r²SCAN+rVV10 single point of a slab in our DFT code, 3 runs (54 to 114 atoms): 48 to 593 s each on 16 vCPUs (AMD EPYC, Intel Xeon)."]}